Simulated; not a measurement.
{"property": "segregation of a dopant, solute or vacancy to a planar fault", "host": "InSb", "host_structure": "zinc-blende", "fault": "intrinsic stacking fault on (1 1 1)", "guest": "interstitial He, neutral", "series": ["Interstitials at the intrinsic stacking fault on (1 1 1) in zinc-blende InSb"], "definition": "A segregation energy is that of the cell with the guest at a site, less that with it at the reference, 9.0 Å from the fault's middle. A negative one means that the fault binds the guest. The record is for this charge alone, which needn't be the stable one.", "method": "r²SCAN in VASP 6.6.1, with plane waves and PAW, in a fixed periodic cell of 120 sites, in which the faults lie 19 Å apart and the guest 16.1 Å from its images. The learned potential PET-MAD, which knows no charge, relaxed 20 starts, in the empty spheres and bonds near the fault and far from it. r²SCAN relaxed every atom from 8 starts, among them the potential's lowest forms, shaken and without symmetry. It took the PAW files Sb_GW, In and He, and our own optimiser moved the atoms. Any Bader charges are critic2's, on VASP's grid, and any moments are within the PAW spheres. The plane waves had a cutoff of 520 eV, with Gaussian smearing of 0.01 eV, and energies are taken to zero width. The k-mesh was 2×2×1, shifted off Γ. Each final structure was run with and without spin, unless it had closed shells and a gap of over 0.4 eV, and the lower state kept. HSE06 and PBEsol repeated the main sites as single points on r²SCAN's structures, at 520 and 520 eV. The structures were scaled by 0.996 for PBEsol, which brings the pure host to that functional's own volume. HSE06 began from r²SCAN's spin, at the one k-point (¼, ¼, ¼) and with a coarser grid for the orbitals, and its energies add r²SCAN's change from those to its own mesh and grid. There is no spin–orbit coupling, and no vibration or temperature. Neighbours are listed out to 3.47 Å, or to 1.22 times the nearest one's distance if that is more. The clean fault's and the perfect crystal's values are from smaller cells, with their own meshes and cutoffs.", "known_errors": "No segregation energy has been checked against a measurement. Wider or longer cells moved ten guests' energies by 0.003 eV (3%) on average, and at most by 0.019. A search with about three times the starts, and harder shakes, changed one of 32 cases drawn at random by over 0.01 eV: an interstitial H, by 0.08. None of those guests had a lone pair. Any checks and tests that are quoted were made in another program, our DFT code, on like cells. On 33 cases in semiconductors, the two programs' segregation energies differed on average by 0.005 eV (2%) in r²SCAN and 0.004 (2%) in HSE06, and at most by 0.04 of 1.5 eV.", "segregation_energy_on_the_lowest_site_found_in_the_fault's_own_layers_eV": {"r2SCAN": -0.106, "HSE06": -0.1, "PBEsol": -0.101}, "agreement": "The methods agree on the sign. They span 0.006, or 6% of their mean size.", "sites": [{"height_ang": -2.03, "segregation_energy_eV": {"r2SCAN": -0.106, "HSE06": -0.1, "PBEsol": -0.101}, "r2SCAN": {"neighbours_ang": "1 In at 3.007, 1 In at 3.012, 1 In at 3.023, 1 Sb at 3.123, 1 Sb at 3.130, 1 Sb at 3.138, 1 Sb at 3.479, 1 Sb at 3.488, 1 Sb at 3.493, 1 In at 3.651, 1 In at 3.657, 1 In at 3.665", "bader_charge_e": 0.0, "gap_on_a_mesh_that_misses_the_band_edges_eV": 1.24}}, {"height_ang": 9.0, "role": "the reference", "stands_at_eV": 0.0, "r2SCAN": {"neighbours_ang": "1 In at 2.877, 2 In at 2.883, 1 In at 2.894, 3 Sb at 3.273, 2 Sb at 3.290, 1 Sb at 3.294", "bader_charge_e": -0.1, "gap_on_a_mesh_that_misses_the_band_edges_eV": 1.24}}, {"height_ang": -9.01, "segregation_energy_eV": {"r2SCAN": 0.105}, "r2SCAN": {"neighbours_ang": "1 Sb at 2.884, 3 Sb at 2.894, 1 In at 3.266, 2 In at 3.273, 3 In at 3.285", "bader_charge_e": -0.1, "gap_on_a_mesh_that_misses_the_band_edges_eV": 1.24}}], "relaxation_volume_at_the_reference_from_the_cell's_pressure_r2SCAN_ang3": 3.0, "clean_fault_r2SCAN": {"energy_mJ_per_m2": 34.8, "expansion_along_the_normal_ang": 0.02, "volume_for_each_site_ang3": 35.42}, "perfect_crystal_r2SCAN": {"space_group": "F-43m (216)", "unstrained_cell_to_which_the_indices_refer": {"a_ang": 6.566, "b_ang": 6.566, "c_ang": 6.566, "alpha": 90.0, "beta": 90.0, "gamma": 90.0}, "bulk_modulus_at_fixed_shape_and_sites_GPa": 43, "unstrained_gap_on_its_own_denser_mesh_eV": 0.0}, "structures_r2SCAN": {"about": "The atoms are those nearest the guest, in Å from it, with z along the fault's normal.", "cell_ang": [[13.928, -8.041, 0.0], [0.0, 16.083, 0.0], [0.0, 0.0, 18.974]], "at_a_height_of_-2.03_ang": ["He 0.000 0.000 0.000", "In 2.351 1.349 -1.303", "In -2.357 1.350 -1.302", "In -0.005 -2.728 -1.303", "Sb 2.346 1.347 1.561", "Sb -2.354 1.347 1.562", "Sb -0.005 -2.722 1.561", "Sb -0.003 2.665 -2.237", "Sb 2.313 -1.348 -2.236", "Sb -2.320 -1.346 -2.237", "In -0.004 2.664 2.497", "In 2.310 -1.347 2.495", "In -2.321 -1.346 2.497"], "at_the_reference": ["He 0.000 0.000 0.000", "In 2.353 1.359 -0.946", "In -2.358 1.360 -0.947", "In -0.002 -2.724 -0.948", "In -0.005 -0.001 2.894", "Sb 2.319 -1.342 -1.877", "Sb -0.002 2.681 -1.878", "Sb -2.324 -1.341 -1.877", "Sb 2.318 1.339 1.909", "Sb -0.003 -2.683 1.907", "Sb -2.327 1.339 1.908"]}, "run_times": ["r²SCAN relaxation of the perfect crystal, in VASP (2 atoms): 174 s on 16 vCPUs (AMD EPYC).", "r²SCAN relaxation of a fault, with single points of it and of the perfect crystal, in VASP (10 atoms): 151 s on 32 vCPUs (Intel Xeon).", "a search of a guest's sites and forms on the learned potential PET-MAD (120 atoms): 69 s on 16 vCPUs (AMD EPYC).", "r²SCAN runs of the wide cell without a guest, in VASP, 2 runs (120 atoms): 714 to 1,441 s each on 32 vCPUs (AMD EPYC).", "r²SCAN relaxation and single point of a guest at one site, in VASP, 8 runs (121 atoms): 1,669 to 6,665 s each on 32 vCPUs (AMD EPYC, Intel Xeon).", "HSE06 single points on r²SCAN's structures, in VASP, 2 runs (121 atoms): 3,436 to 3,583 s each on 32 vCPUs (AMD EPYC).", "PBEsol search for the perfect crystal's volume, in VASP (2 atoms): 21 s on 16 vCPUs (Intel Xeon).", "PBEsol single points on r²SCAN's structures, in VASP, 2 runs (121 atoms): 254 to 260 s each on 32 vCPUs (AMD EPYC)."]}